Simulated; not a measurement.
{"formula": "HfZr3W8", "space_group": "R3m", "property": "orbital make-up of the electronic states", "method": {"name": "r²SCAN, with Löwdin's projections of the states", "program": "our DFT code", "known_error": "In our tests on 61 crystals, our DFT code and VASP agreed within 0.05 eV on a centre and 1 point on a share nine times in ten, but another choice of orbitals often changes a share by 10 to 60% of itself, and typically moves a centre by 0.1 eV, or by 0.3 for an early metal's d and 0.7 for a metal's p."}, "notes": ["Our DFT code projects the states on free atoms' orbitals, made orthogonal by Löwdin's method, and our own script averages over energy, so counts and shares are approximate.", "A shell's centre is the mean energy of the middle 80% of its filled states, over all its element's atoms, and its marks are the means around their 10% and 90% points. Its count includes its share of the bonds, so a formally empty shell has one too.", "Energies are from the Fermi level, and states are counted down to −17 eV. A shell may have gaps between its marks, so its centre is a mean and needn't be a level. Weight in a distant band can pull a mark far out, and the centre too.", "Densities of states are of both spins, and are converged to about 5%, except beside narrow peaks and in dips. Those at the Fermi level are averaged over about 0.1 eV, so beside a steep edge they take in its tail.", "The rest of the states lies in shells that aren't named, such as most elements' outer s, or in no orbital, as between the atoms. Most metals' empty p shells aren't projected on, so their neighbours' counts and shares take in part of that weight.", "These states are calculated without spin–orbit coupling, which would split Hf 5d and W 5d."], "structure": {"cell": {"a": 5.387, "c": 26.401}, "sites": [["Hf", "3a", 0, 0, 0], ["Zr", "3a", 0, 0, 0.1247], ["Zr", "3a", 0, 0, 0.4999], ["Zr", "3a", 0, 0, 0.6251], ["W", "3a", 0, 0, 0.3124], ["W", "3a", 0, 0, 0.8125], ["W", "9b", 0.1665, 0.8335, 0.896], ["W", "9b", 0.1668, 0.8332, 0.3955]], "relaxed_in": "r²SCAN", "starting_structure": "a guess, made by putting other elements into another crystal's structure, and relaxing or resizing it with learned potentials"}, "values": {"filled_shells": {"Hf 5d": {"electrons_per_atom": 2.9, "centre_eV": -1.76, "lower_mark_eV": -4.2, "upper_mark_eV": -0.5}, "Zr 4d": {"electrons_per_atom": 3.0, "centre_eV": -1.71, "lower_mark_eV": -4.1, "upper_mark_eV": -0.5}, "W 5d": {"electrons_per_atom": 5.0, "centre_eV": -2.33, "lower_mark_eV": -4.3, "upper_mark_eV": -0.8}}, "states_at_the_fermi_level_per_eV_per_atom": 0.4, "mean_states_per_eV_per_atom_in_ranges_from_the_fermi_level": {"−1.5 to 0 eV": 1.17, "−0.3 to 0 eV": 0.46, "0 to 0.3 eV": 0.36, "0 to 1.5 eV": 0.71}, "shares_at_the_fermi_level_percent": {"W 5d": 58, "Zr 4d": 21, "Hf 5d": 7, "the rest": 14}, "states_at_the_fermi_level_per_eV_per_atom_of_its_element": {"Hf 5d": 0.32, "Zr 4d": 0.33, "W 5d": 0.35}}, "ground_state": {"method": "r²SCAN", "program": "our DFT code", "energy_above_hull_meV_per_atom": 0, "magnetic_order": "none"}, "notes_on_the_results": {"notes": ["Within 1.5 eV of the Fermi level the density of states, per eV and atom and averaged over about 0.1 eV, is highest (1.78) at −1.25 eV. It stays above half of that from −2.63 to −0.53 eV, which reaches beyond those 1.5 eV. Within 1.5 eV of the Fermi level it is lowest (0.35) at +0.10 eV."]}, "run_times": {"this_property": ["Our DFT code, r²SCAN single point with density of states (12 atoms, 8×8×8 k-mesh, 14×14×14 k-mesh for the density of states): 94 s on 16 vCPUs (AMD EPYC)."]}}